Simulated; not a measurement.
{"material": "Ibam Ba₂ZnBi₂(110) on P4₂/mbc PdSe(110)", "family": "junctions of semiconductors and insulators", "design": {"substrate": "PdSe", "film": "Ba2ZnBi2", "fit": 1}, "method": "One abrupt interface between two stoichiometric slabs in vacuum, at 0 K, with the film strained to the substrate. Indices are on the axes of each space group's standard setting. Each crystal was relaxed beforehand in r²SCAN+rVV10 in VASP. The learned potential PET-MAD ranked its faces and endings, and with D3 chose the arrangement, and but for magnetic metals and some other magnets set the film's thinning and inner displacements and each slab's far face, which DFT holds as they are. r²SCAN+rVV10 in our DFT code (PAW, 480 eV, dipole correction) relaxed up to 6 Å on each side of the interface, and the same atoms of each slab alone, for up to three pairs of endings. The values are those of the pair with the highest work of separation less the cost of its two cuts, which is the potential's less what the bare slabs gain in DFT. Band edges are those of the unstrained bulk crystals in HSE06, plus any spin–orbit shift from r²SCAN in VASP, lined up by the atoms' potentials in each slab's middle, and followed to the interface along any field there.", "check_against_measurements": {"summary": "The valence offsets were compared with published measurements on 103 pairs, whatever face was measured, and the conduction offsets on 40, many of them derived from measured gaps. They were 0.91 and 0.93 eV off (root mean square). Half of the valence offsets were within 0.38 eV, but 19 missed by over 1 eV, and the worst by 3.9 eV. Sorted afterwards, those with a face that is said to be made neutral by a partly filled plane, or with a warning of a field, did no better than predicting no change, and those with a gap of over 6 eV were about 1.2 eV off. The work and the dipole are unchecked. About a fifth of the library was added after this comparison: most of its magnets, ordered alloys and semimetals, every crystal of over 24 atoms, and those with Pr, Nd or a noble gas.", "properties": {"valence offset": {"bar": "missed, with a mean error in a change of 0.92 eV, against a bar of 0.35 and 1.76 for predicting no change", "least_change_taken_as_resolved": "0.95 eV"}, "conduction offset": {"bar": "missed, with a mean error in a change of 0.70 eV, against a bar of 0.35 and 1.42 for predicting no change", "least_change_taken_as_resolved": "0.95 eV"}}}, "known_limit": "Our DFT code often warns that a k-mesh, which is shifted off Γ, lacks the crystal's symmetry. For 107 bulk crystals with that warning, the HSE06 gaps were within 0.1 eV of VASP's. Its effect on the slabs is untested.", "warnings": ["Spin–orbit coupling may close or invert Ba₂ZnBi₂'s gap, which these edges don't allow for, so they may be out by a few tenths of an eV.", "Only those faces of PdSe that have small cells were tried, so it may have one of lower energy.", "Nothing tests how far the two crystals would react in time, or whether this interface could be grown. Other faces, endings or oxygen contents can give very different values."], "caution": "Some of these results are doubtful; see the notes after them.", "substrate": {"formula": "PdSe", "space_group": "P4_2/mbc", "lattice_lengths_A": [11.649, 11.649, 7.026], "face": "(110)", "cells_in_the_ending": 1, "outer_planes_before_relaxing": "Se₄, Pd₂ at 1.3 Å, Pd₂ at 1.6 Å, Pd₂ at 2.0 Å", "on_the_relaxed_bare_face": "each element's outermost atom lies at a depth of 0.0 Å for Se and 1.3 Å for Pd", "hse06_gap_eV": 0.91, "r2scan_rvv10_gap_without_spin_orbit_coupling_eV": 0.36, "spin_orbit_coupling_included": true, "bare_ionisation_energy_eV": 5.72, "bare_electron_affinity_eV": 4.81}, "film": {"formula": "Ba2ZnBi2", "space_group": "Ibam", "lattice_lengths_A": [7.304, 14.387, 7.094], "face": "(110)", "cells_in_the_ending": 1, "outer_planes_before_relaxing": "Ba, Bi at 0.7 Å, Ba at 1.8 Å, Bi at 2.2 Å", "on_the_relaxed_bare_face": "each element's outermost atom lies at a depth of 0.0 Å for Ba, 0.5 Å for Bi and 2.6 Å for Zn", "note": "The lattice lengths are the unstrained crystal's, and the bare levels the strained film's.", "hse06_gap_eV": 0.03, "r2scan_rvv10_gap_without_spin_orbit_coupling_eV": 0.37, "spin_orbit_coupling_included": true, "bare_ionisation_energy_eV": 2.19, "bare_electron_affinity_eV": 2.15}, "fit": "2 cells of Ba₂ZnBi₂(110) on 1 of PdSe(110), with [001] along [001], in 115.7 Å² and 224 atoms; the film is strained by +2.1% and −1.0% in the plane and −0.5% along its normal", "values": {"valence_offset_eV": 0.86, "conduction_offset_eV": -0.02, "work_of_separation_J_per_m2": 1.33, "shortest_distance_across_A": 2.45, "interface_dipole_eV": -2.68, "alignment": "between types I and II, as the two conduction edges are nearly level"}, "standard_errors": {}, "definitions": {"valence_offset_eV": "The film's valence edge less the substrate's.", "conduction_offset_eV": "The film's conduction edge less the substrate's.", "work_of_separation_J_per_m2": "The energy to part the interface into two relaxed slabs, with the film still strained.", "shortest_distance_across_A": "The shortest distance between an atom of the substrate and one of the film.", "interface_dipole_eV": "How far joining raises the film's levels against the substrate's, from where a common vacuum level puts them."}, "search": ["the learned potential PET-MAD, with D3's dispersion, relaxed 32 placings, and has a work of separation of 1.35 J/m² for this one", "PdSe ends, before relaxing and in one cell of its face, in Se₄, Pd₂ at 1.3 Å, Pd₂ at 1.6 Å, Pd₂ at 2.0 Å", "Ba₂ZnBi₂ ends, before relaxing and in one cell of its face, in Ba, Bi at 0.7 Å, Ba at 1.8 Å, Bi at 2.2 Å"], "other_endings": [], "bonding": "shortest distance across 2.45 Å (Zn–Se, the film's atom first); contacts within 1.17 times their covalent radii and 0.7 Å of both atoms' shortest: Zn–Se 1.7 per nm² at 2.45–2.50 Å, Bi–Pd 2.6 per nm² at 2.65–2.71 Å, Bi–Se 1.7 per nm² at 2.81–2.94 Å, Ba–Pd 6.9 per nm² at 3.06–3.43 Å, Ba–Se 6.9 per nm² at 3.08–3.76 Å", "structure": {"cell_A": [[7.026, 0.0, 0.0], [0.0, 16.474, 0.0], [0.0, 0.0, 64.0]], "symbols": "Se Se Se Se Pd Pd Pd Pd Pd Pd Pd Pd Se Se Se Se Se Se Pd Pd Pd Pd Pd Pd Se Se Se Se Pd Pd Se Se Se Se Se Se Pd Pd Pd Pd Pd Pd Pd Pd Se Se Se Se Se Se Se Se Pd Pd Pd Pd Pd Pd Pd Pd Se Se Se Se Se Se Pd Pd Pd Pd Pd Pd Se Se Se Se Pd Pd Se Se Se Se Se Se Pd Pd Pd Pd Pd Pd Pd Pd Se Se Se Se Se Se Se Se Pd Pd Pd Pd Pd Pd Pd Pd Se Se Se Se Se Se Pd Pd Pd Pd Pd Pd Se Se Se Se Pd Pd Se Se Se Se Se Se Pd Pd Pd Pd Pd Pd Pd Pd Se Se Se Se Ba Bi Ba Bi Zn Zn Bi Ba Bi Ba Ba Bi Ba Bi Zn Zn Bi Ba Bi Ba Ba Bi Ba Bi Zn Zn Bi Ba Bi Ba Ba Bi Ba Bi Zn Zn Bi Ba Bi Ba Ba Bi Ba Bi Zn Zn Bi Ba Bi Ba Ba Bi Ba Bi Zn Zn Bi Ba Bi Ba Ba Bi Ba Bi Zn Zn Bi Ba Bi Ba Ba Bi Ba Bi Zn Zn Bi Ba Bi Ba", "substrate_atoms": 144, "positions_from_the_learned_potential_A": [[5.35, 5.36, 6.89], [1.64, 5.36, 6.89], [1.83, 2.92, 6.87], [5.17, 2.92, 6.87], [3.49, 6.33, 8.22], [7.01, 1.94, 8.19], [3.5, 3.44, 8.6], [7.01, 4.82, 8.62], [7.0, 9.51, 9.86], [3.51, 15.45, 10.07], [1.29, 12.09, 9.97], [5.65, 12.08, 9.94], [1.89, 7.66, 9.73], [5.1, 7.66, 9.73], [1.6, 0.62, 9.75], [5.42, 0.61, 9.75], [5.25, 4.12, 10.13], [1.75, 4.12, 10.13], [0.0, 15.51, 10.71], [3.5, 9.2, 10.73], [1.77, 6.02, 11.62], [5.26, 2.23, 11.63], [1.75, 2.23, 11.63], [5.24, 6.02, 11.62], [1.79, 10.62, 11.7], [5.24, 14.0, 11.41], [1.79, 14.01, 11.41], [5.23, 10.61, 11.69], [7.02, 9.28, 12.56], [3.51, 15.28, 12.73], [1.76, 4.12, 13.21], [5.27, 4.12, 13.21], [5.09, 0.55, 13.37], [1.93, 0.55, 13.37], [5.44, 7.68, 13.37], [1.58, 7.68, 13.37], [5.27, 12.36, 13.48], [1.76, 12.36, 13.48], [0.0, 15.78, 14.29], [3.51, 8.94, 14.29], [3.51, 4.85, 14.7], [0.0, 3.38, 14.7], [3.51, 1.44, 15.04], [0.0, 6.8, 15.04], [5.44, 14.11, 15.18], [1.58, 14.11, 15.18], [1.93, 10.6, 15.18], [5.09, 10.6, 15.18], [1.58, 2.36, 16.29], [5.44, 2.36, 16.29], [5.09, 5.87, 16.29], [1.93, 5.87, 16.29], [3.51, 15.03, 16.43], [0.0, 9.68, 16.43], [3.51, 11.62, 16.77], [0.0, 13.09, 16.77], [0.0, 0.7, 17.18], [3.51, 7.54, 17.18], [1.76, 4.12, 18.0], [5.27, 4.12, 18.0], [1.93, 15.92, 18.1], [5.09, 15.92, 18.1], [1.58, 8.79, 18.1], [5.44, 8.79, 18.1], [5.27, 12.36, 18.26], [1.76, 12.36, 18.26], [0.0, 7.2, 19.12], [3.51, 1.04, 19.12], [1.76, 14.21, 19.85], [5.27, 10.5, 19.85], [1.76, 10.5, 19.85], [5.27, 14.21, 19.85], [1.76, 2.53, 19.85], [5.27, 5.71, 19.85], [1.76, 5.71, 19.85], [5.27, 2.53, 19.85], [0.0, 1.04, 20.59], [3.51, 7.2, 20.59], [1.76, 12.36, 21.44], [5.27, 12.36, 21.44], [5.09, 8.79, 21.61], [1.93, 8.79, 21.61], [5.44, 15.92, 21.61], [1.58, 15.92, 21.61], [5.27, 4.12, 21.71], [1.76, 4.12, 21.71], [0.0, 7.54, 22.53], [3.51, 0.7, 22.53], [3.51, 13.09, 22.94], [0.0, 11.62, 22.94], [3.51, 9.68, 23.27], [0.0, 15.03, 23.27], [5.44, 5.87, 23.42], [1.58, 5.87, 23.42], [1.93, 2.36, 23.42], [5.09, 2.36, 23.42], [1.58, 10.6, 24.53], [5.44, 10.6, 24.53], [5.09, 14.11, 24.53], [1.93, 14.11, 24.53], [3.51, 6.8, 24.67], [0.0, 1.44, 24.67], [3.51, 3.38, 25.01], [0.0, 4.85, 25.01], [0.0, 8.94, 25.41], [3.51, 15.78, 25.41], [1.76, 12.36, 26.23], [5.27, 12.36, 26.23], [1.93, 7.68, 26.34], [5.09, 7.68, 26.34], [1.58, 0.55, 26.34], [5.44, 0.55, 26.34], [5.27, 4.12, 26.5], [1.76, 4.12, 26.5], [0.01, 15.45, 27.25], [3.5, 9.29, 27.3], [1.74, 5.96, 28.09], [5.17, 2.25, 28.1], [1.78, 2.27, 28.05], [5.25, 5.96, 28.06], [1.78, 10.78, 28.1], [5.38, 13.93, 28.14], [1.76, 13.97, 28.05], [5.19, 10.79, 28.16], [7.02, 9.23, 28.55], [3.57, 15.43, 28.74], [1.65, 4.08, 29.78], [5.16, 4.12, 29.72], [5.08, 0.53, 29.85], [1.82, 0.44, 29.59], [5.43, 7.75, 29.69], [1.62, 7.76, 29.71], [4.92, 11.92, 30.41], [2.26, 11.73, 30.32], [0.17, 13.24, 29.76], [3.62, 9.42, 30.27], [3.43, 5.04, 31.19], [6.84, 3.13, 31.2], [3.28, 1.34, 31.3], [7.0, 6.88, 31.34], [1.15, 1.38, 32.61], [4.96, 2.28, 32.78], [5.04, 6.24, 32.65], [1.9, 6.22, 32.69], [3.52, 8.27, 57.13], [0.01, 8.25, 56.67], [0.01, 4.88, 55.43], [3.52, 5.48, 55.15], [5.34, 7.59, 54.49], [1.7, 7.59, 54.49], [0.01, 1.51, 53.94], [3.52, 2.14, 53.59], [0.01, 6.85, 52.38], [3.52, 6.81, 51.73], [0.0, 3.53, 50.83], [3.52, 3.47, 50.16], [0.01, 8.23, 49.03], [3.52, 8.85, 48.66], [1.78, 2.74, 48.04], [5.26, 2.74, 48.04], [0.0, 4.87, 47.42], [3.52, 5.49, 47.05], [3.52, 2.01, 45.92], [0.01, 1.95, 45.25], [0.0, 6.91, 44.35], [3.52, 6.85, 43.68], [3.52, 3.37, 42.55], [0.01, 3.99, 42.18], [1.78, 6.12, 41.56], [5.26, 6.11, 41.56], [0.0, 8.24, 40.94], [3.52, 8.87, 40.56], [3.52, 5.38, 39.44], [0.01, 5.33, 38.76], [3.52, 2.04, 37.87], [0.02, 1.97, 37.0], [3.56, 6.87, 35.92], [0.03, 7.48, 35.86], [1.68, 9.47, 34.93], [5.51, 9.55, 34.94], [3.53, 3.61, 34.81], [0.04, 4.25, 34.18], [3.65, 8.84, 32.86], [0.11, 10.04, 31.58], [0.0, 0.03, 57.13], [3.52, 0.02, 56.67], [3.52, 13.12, 55.43], [0.01, 13.71, 55.15], [1.83, 15.83, 54.49], [5.21, 15.83, 54.49], [3.52, 9.75, 53.94], [0.0, 10.37, 53.59], [3.52, 15.09, 52.38], [0.01, 15.05, 51.73], [3.52, 11.77, 50.83], [0.0, 11.71, 50.16], [3.52, 16.46, 49.03], [0.01, 0.61, 48.66], [5.29, 10.98, 48.04], [1.75, 10.98, 48.04], [3.52, 13.11, 47.42], [0.0, 13.73, 47.05], [0.01, 10.25, 45.92], [3.52, 10.19, 45.25], [3.52, 15.14, 44.35], [0.0, 15.08, 43.68], [0.01, 11.6, 42.55], [3.52, 12.22, 42.18], [5.29, 14.35, 41.56], [1.75, 14.35, 41.56], [3.52, 0.01, 40.94], [0.0, 0.63, 40.56], [0.01, 13.62, 39.44], [3.52, 13.56, 38.76], [0.0, 10.28, 37.87], [3.52, 10.27, 37.07], [7.0, 15.08, 36.04], [3.44, 15.53, 35.49], [5.03, 1.26, 35.06], [1.94, 1.38, 34.93], [0.1, 11.88, 34.58], [3.59, 12.15, 34.15], [6.07, 13.64, 32.17], [2.44, 14.84, 31.76]], "relaxed_positions_A": [[5.35, 5.36, 6.89], [1.64, 5.36, 6.89], [1.83, 2.92, 6.87], [5.17, 2.92, 6.87], [3.49, 6.33, 8.22], [7.01, 1.94, 8.19], [3.5, 3.44, 8.6], [7.01, 4.82, 8.62], [7.0, 9.51, 9.86], [3.51, 15.45, 10.07], [1.29, 12.09, 9.97], [5.65, 12.08, 9.94], [1.89, 7.66, 9.73], [5.1, 7.66, 9.73], [1.6, 0.62, 9.75], [5.42, 0.61, 9.75], [5.25, 4.12, 10.13], [1.75, 4.12, 10.13], [0.0, 15.51, 10.71], [3.5, 9.2, 10.73], [1.77, 6.02, 11.62], [5.26, 2.23, 11.63], [1.75, 2.23, 11.63], [5.24, 6.02, 11.62], [1.79, 10.62, 11.7], [5.24, 14.0, 11.41], [1.79, 14.01, 11.41], [5.23, 10.61, 11.69], [7.02, 9.28, 12.56], [3.51, 15.28, 12.73], [1.76, 4.12, 13.21], [5.27, 4.12, 13.21], [5.09, 0.55, 13.37], [1.93, 0.55, 13.37], [5.44, 7.68, 13.37], [1.58, 7.68, 13.37], [5.27, 12.36, 13.48], [1.76, 12.36, 13.48], [0.0, 15.78, 14.29], [3.51, 8.94, 14.29], [3.51, 4.85, 14.7], [0.0, 3.38, 14.7], [3.51, 1.44, 15.04], [0.0, 6.8, 15.04], [5.44, 14.11, 15.18], [1.58, 14.11, 15.18], [1.93, 10.6, 15.18], [5.09, 10.6, 15.18], [1.58, 2.36, 16.29], [5.44, 2.36, 16.29], [5.09, 5.87, 16.29], [1.93, 5.87, 16.29], [3.51, 15.03, 16.43], [0.0, 9.68, 16.43], [3.51, 11.62, 16.77], [0.0, 13.09, 16.77], [0.0, 0.7, 17.18], [3.51, 7.54, 17.18], [1.76, 4.12, 18.0], [5.27, 4.12, 18.0], [1.93, 15.92, 18.1], [5.09, 15.92, 18.1], [1.58, 8.79, 18.1], [5.44, 8.79, 18.1], [5.27, 12.36, 18.26], [1.76, 12.36, 18.26], [0.0, 7.2, 19.12], [3.51, 1.04, 19.12], [1.76, 14.21, 19.85], [5.27, 10.5, 19.85], [1.76, 10.5, 19.85], [5.27, 14.21, 19.85], [1.76, 2.53, 19.85], [5.27, 5.71, 19.85], [1.76, 5.71, 19.85], [5.27, 2.53, 19.85], [0.0, 1.04, 20.59], [3.51, 7.2, 20.59], [1.76, 12.36, 21.44], [5.27, 12.36, 21.44], [5.09, 8.79, 21.61], [1.93, 8.79, 21.61], [5.44, 15.92, 21.61], [1.58, 15.92, 21.61], [5.27, 4.12, 21.71], [1.76, 4.12, 21.71], [0.0, 7.54, 22.53], [3.51, 0.7, 22.53], [3.51, 13.09, 22.94], [0.0, 11.62, 22.94], [3.51, 9.68, 23.27], [0.0, 15.03, 23.27], [5.44, 5.87, 23.42], [1.58, 5.87, 23.42], [1.93, 2.36, 23.42], [5.09, 2.36, 23.42], [1.58, 10.6, 24.53], [5.44, 10.6, 24.53], [5.09, 14.11, 24.53], [1.93, 14.11, 24.53], [3.51, 6.8, 24.67], [0.0, 1.44, 24.67], [3.51, 3.38, 25.01], [0.0, 4.85, 25.01], [0.0, 8.94, 25.41], [3.51, 15.78, 25.41], [1.76, 12.36, 26.23], [5.27, 12.36, 26.23], [1.93, 7.68, 26.34], [5.09, 7.68, 26.34], [1.58, 0.55, 26.34], [5.44, 0.55, 26.34], [5.27, 4.12, 26.5], [1.76, 4.12, 26.5], [0.03, 15.44, 27.27], [3.49, 9.3, 27.35], [1.67, 5.94, 28.09], [5.19, 2.27, 28.11], [1.76, 2.28, 28.06], [5.26, 5.95, 28.07], [1.72, 10.76, 28.09], [5.4, 13.92, 28.14], [1.78, 13.95, 28.07], [5.14, 10.83, 28.22], [6.95, 9.23, 28.58], [3.58, 15.45, 28.69], [1.62, 4.07, 29.8], [5.14, 4.13, 29.75], [5.1, 0.55, 29.85], [1.8, 0.44, 29.58], [5.37, 7.72, 29.69], [1.56, 7.74, 29.7], [4.95, 12.04, 30.56], [2.32, 11.76, 30.28], [0.18, 13.28, 29.81], [3.63, 9.43, 30.26], [3.4, 5.09, 31.24], [6.81, 3.13, 31.2], [3.27, 1.37, 31.29], [6.95, 6.86, 31.34], [1.15, 1.41, 32.61], [4.93, 2.27, 32.8], [4.99, 6.29, 32.7], [1.85, 6.27, 32.71], [3.52, 8.23, 57.12], [0.01, 8.22, 56.66], [0.01, 4.85, 55.43], [3.52, 5.44, 55.14], [5.35, 7.56, 54.48], [1.7, 7.56, 54.48], [0.01, 1.48, 53.93], [3.52, 2.1, 53.59], [0.01, 6.82, 52.37], [3.52, 6.78, 51.72], [0.01, 3.5, 50.82], [3.52, 3.44, 50.15], [0.01, 8.19, 49.02], [3.53, 8.82, 48.65], [1.78, 2.71, 48.03], [5.26, 2.7, 48.03], [0.01, 4.84, 47.41], [3.52, 5.46, 47.04], [3.53, 1.98, 45.91], [0.01, 1.92, 45.24], [0.01, 6.87, 44.34], [3.52, 6.81, 43.67], [3.53, 3.33, 42.54], [0.01, 3.95, 42.17], [1.78, 6.08, 41.55], [5.26, 6.08, 41.55], [0.01, 8.21, 40.93], [3.52, 8.83, 40.56], [3.53, 5.35, 39.43], [0.01, 5.29, 38.75], [3.52, 2.01, 37.86], [0.04, 1.94, 37.03], [3.59, 6.91, 35.9], [0.07, 7.42, 35.81], [1.68, 9.48, 34.91], [5.56, 9.53, 34.89], [3.56, 3.64, 34.83], [0.07, 4.22, 34.17], [3.67, 8.91, 32.86], [0.13, 10.06, 31.59], [0.01, -0.0, 57.12], [3.52, -0.02, 56.66], [3.53, 13.08, 55.43], [0.01, 13.68, 55.14], [1.83, 15.79, 54.48], [5.21, 15.8, 54.48], [3.52, 9.72, 53.93], [0.01, 10.34, 53.59], [3.53, 15.06, 52.37], [0.01, 15.01, 51.72], [3.52, 11.73, 50.82], [0.01, 11.67, 50.15], [3.53, 16.43, 49.02], [0.01, 0.58, 48.65], [5.3, 10.94, 48.03], [1.75, 10.94, 48.03], [3.52, 13.07, 47.41], [0.01, 13.69, 47.04], [0.01, 10.21, 45.91], [3.52, 10.15, 45.24], [3.52, 15.11, 44.34], [0.01, 15.05, 43.67], [0.01, 11.57, 42.54], [3.53, 12.19, 42.17], [5.3, 14.32, 41.55], [1.75, 14.32, 41.55], [3.52, -0.03, 40.93], [0.01, 0.6, 40.56], [0.01, 13.59, 39.43], [3.52, 13.53, 38.75], [0.01, 10.25, 37.86], [3.54, 10.24, 37.08], [7.01, 15.1, 35.94], [3.47, 15.52, 35.55], [5.06, 1.27, 35.09], [1.98, 1.39, 34.92], [0.14, 11.86, 34.7], [3.64, 12.16, 34.21], [6.25, 13.67, 32.3], [2.66, 14.85, 31.71]], "largest_force_eV_per_A": 0.073}, "notes_on_the_results": {"warnings": ["Alone, the slab of PdSe has states deep in its gap, as a face that isn't fully reconstructed does. Its bare levels, the dipole and the work may therefore be far from a real surface's, and so may the line-up where the crystals hardly bond.", "The joined cell has next to no gap in r²SCAN, so the offsets depend on how the states there are filled.", "The joined cell has rearranged, moving an atom of Pd in PdSe by 2.7 Å and an atom of Bi in Ba₂ZnBi₂ by 3.4 Å, and another search could end elsewhere.", "The crystals have begun to react or mix, and the values include that. These atoms have lost at least half of their shortest bonds to their own crystal, and are bonded to the other: 1 Bi of Ba₂ZnBi₂ (from Zn to Pd) and 1 Ba of Ba₂ZnBi₂ (from Zn to Pd).", "Alone, the slab of PdSe has rearranged, moving an atom of Pd by 4.0 Å. Its bare levels are that slab's, and the work is measured against it."]}, "run_times": ["structure search with the learned potential PET-MAD and D3 (224 atoms): 437 s on 16 vCPUs (AMD EPYC).", "r²SCAN+rVV10 potentials and edges of a bulk crystal in our DFT code, 2 runs (10 to 48 atoms): 13 to 15 s each on 16 vCPUs (AMD EPYC).", "HSE06 band edges of a bulk crystal in our DFT code (48 atoms): 32 s on 60 vCPUs (AMD EPYC).", "HSE06 band edges of a bulk crystal in our DFT code (10 atoms): 21 s on 16 vCPUs (AMD EPYC).", "r²SCAN+rVV10 relaxation of a slab in our DFT code, 3 runs (80 to 224 atoms): 167 to 1,932 s each on 16 vCPUs (Intel Xeon).", "r²SCAN+rVV10 single point of a slab in our DFT code (224 atoms): 835 s on 60 vCPUs (Intel Xeon).", "r²SCAN+rVV10 single point of a slab in our DFT code, 2 runs (80 to 144 atoms): 275 to 347 s each on 16 vCPUs (Intel Xeon)."]}